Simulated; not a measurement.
{"formula": "Tl2RhF5", "space_group": "C2/c", "property": "orbital make-up of the electronic states", "method": {"name": "r²SCAN, with Löwdin's projections of the states", "program": "our DFT code", "known_error": "In our tests on 61 crystals, our DFT code and VASP agreed within 0.05 eV on a centre and 1 point on a share nine times in ten, but another choice of orbitals often changes a share by 10 to 60% of itself, and typically moves a centre by 0.1 eV, or by 0.3 for an early metal's d and 0.7 for a metal's p."}, "notes": ["Our DFT code projects the states on free atoms' orbitals, made orthogonal by Löwdin's method, and our own script averages over energy, so counts and shares are approximate.", "A shell's centre is the mean energy of the middle 80% of its filled states, over all its element's atoms, and its marks are the means around their 10% and 90% points. Its count includes its share of the bonds, so a formally empty shell has one too.", "What a shell has below the lowest energy that is counted, as in the 2s bands of N, O and F, is left out, so its count can be short.", "Energies are from the valence-band top, and states are counted down to −12 eV, or −17 for Tl 6s. A shell may have gaps between its marks, so its centre is a mean and needn't be a level. Weight in a distant band can pull a mark far out, and the centre too.", "The shares of the highest filled and the lowest empty state are means over any states that are degenerate with them. Those within 0.3 eV can differ, since a flatter band nearby can outweigh that state.", "The rest of the states lies in shells that aren't named, such as most elements' outer s, or in no orbital, as between the atoms. Most metals' empty p shells aren't projected on, so their neighbours' counts and shares take in part of that weight.", "These states are calculated without spin–orbit coupling, which would split Tl 6p.", "The remaining notes are on the crystal's structure and ground state.", "In our tests on compounds of Rh, Ir, Pd, Pt or Au with oxygen or a halogen, the gap in r²SCAN was typically 30 to 50% narrower than HSE06's, which may itself be too wide."], "values": {"filled_shells": {"Tl 6s": {"electrons_per_atom": 1.8, "centre_eV": -3.2, "lower_mark_eV": -6.2, "upper_mark_eV": -1.4}, "Tl 6p": {"electrons_per_atom": 0.5, "centre_eV": -4.22, "lower_mark_eV": -6.2, "upper_mark_eV": -1.2}, "Rh 4d": {"electrons_per_atom": 7.1, "centre_eV": -2.06, "lower_mark_eV": -6.2, "upper_mark_eV": -0.2}, "F 2p": {"electrons_per_atom": 5.6, "centre_eV": -4.48, "lower_mark_eV": -6.3, "upper_mark_eV": -2.4}}, "shares_within_0.3_eV_of_the_valence_band_top_percent": {"Rh 4d": 66, "F 2p": 27, "Tl 6s": 4, "Tl 6p": 2, "the rest": 1}, "shares_within_0.3_eV_of_the_conduction_band_bottom_percent": {"Rh 4d": 71, "F 2p": 19, "Tl 6p": 2, "Tl 6s": 1, "the rest": 8}, "shares_of_the_highest_filled_state_percent": {"Rh 4d": 61, "F 2p": 32, "Tl 6s": 6, "the rest": 1}, "shares_of_the_lowest_empty_state_percent": {"Rh 4d": 72, "F 2p": 18, "Tl 6p": 2, "the rest": 8}}, "structure": {"cell": {"a": 13.608, "b": 6.192, "c": 7.565, "beta": 121.21}, "sites": [["Tl", "8f", 0.1641, 0.4989, 0.4804], ["Rh", "4a", 0, 0, 0], ["F", "4e", 0, 0.8843, 0.25], ["F", "8f", 0.0486, 0.2918, 0.1193], ["F", "8f", 0.1607, 0.1014, 0.6229]], "relaxed_in": "r²SCAN", "starting_structure": "a guess, made by putting other elements into another crystal's structure, and relaxing or resizing it with learned potentials"}, "ground_state": {"method": "r²SCAN", "program": "our DFT code", "energy_above_hull_meV_per_atom": 2, "magnetic_order": "none"}, "notes_on_the_results": {"notes": ["The remaining notes are on the crystal's structure and ground state.", "An estimate puts this formula's other structure higher. It rests on a stored DFT result in VASP's r²SCAN, shifted by a fit to the scale of our DFT code's r²SCAN. Only the shift depends on a structure that a learned potential relaxed."]}, "run_times": {"this_property": ["Our DFT code, r²SCAN single point with density of states (16 atoms, 100 k-points, 900-point k-mesh for the density of states): 40 s on 16 vCPUs (Intel Xeon)."]}}